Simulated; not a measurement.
{"series": "Reactions of Si(OCH3)3(CH2CH2CH3), by its C–H, at models of a dielectric's sites", "what_changes": "the site", "about": "These values are gathered from the members' own records, and the series may have further members that aren't given here. A pair of members is compared in the methods that have both. The methods disagree on it if two put it in opposite orders, each by more than any stated margin, and it's otherwise too close to tell if one is within that margin. Signs are counted likewise. A percentage is null where the mean size is within the margin. Agreement between methods doesn't show that they're right.", "quantities": [{"quantity": "the reaction's enthalpy at 298 K, in kJ/mol", "methods_and_checks": ["Single points in def2-TZVPD in PySCF, on ωB97X-D3(BJ) structures (or in a few cases ωB97X-V's) that the learned potential OrbMol-v2 proposed, with harmonic thermal terms. Each is one reaction of free molecules in the gas, which was listed by rule, and the pair may react faster in another way. Against measurements on small molecules, ωB97M-V missed three of our five marks. Its reaction enthalpies are off by 7 kJ/mol on average (8%) in 27 cases with no transition metal, which passed, and by 20 (24%) in 14 with one, which missed. Its 16 rates of abstraction are off threefold on average, which passed. Its 12 other rates are off twentyfold, and their changes between like cases by 106%, which missed. The worst are its only two of transition metals: Ti(NMe2)4 with NH3 is ten million times too slow, for no known reason, and Fe(CO)4 with H2, which changes spin, 20,000 times too fast. Its 20 activation energies are off by 7 kJ/mol (42%), which missed. In that order CCSD(T), which lacks that Ti case, is off by 6%, 16%, elevenfold, eightfold and 21%. Four more cases have no calculated rate. Nearly all the rates are of silanes and germanes, and none is of Mo, W, Ru, Rh or Ir, nor of an exchange between centres, a silylation, an addition to an oxo or a transfer of O. The second reactant is a small molecule that stands for one site of a surface, and its other groups only cap the bonds that would go on into the solid. It's free in the gas, so it lacks the solid's stiffness, crowding and neighbouring sites, and a cap that bends round and binds can set a value or a trend. Each molecule is taken as a monomer, though some dimerise, as many of Al's do. No site's model was checked against a measurement on a surface. So a small difference between two sites may be chance."], "members": [{"member": "a non-bridging oxygen, which is an Si–O radical (silica, as Si(O)(OSiH3)3): Si(OCH3)3(CH2CH2CH3) + Si(O)(OSiH3)3 → Si(OCH2)(OCH3)2(CH2CH2CH3) + Si(OH)(OSiH3)3", "ωB97M-V": -107.9, "PW6B95-D3(BJ)": -103.8, "PBE0-D3(BJ)": -108.2, "r²SCAN-D4": -109.5}, {"member": "a non-bridging oxygen, which is an Si–O radical (silica, as Si(O)(OSiH3)3): Si(OCH3)3(CH2CH2CH3) + Si(O)(OSiH3)3 → Si(OCH3)3(CH2CH2CH2) + Si(OH)(OSiH3)3", "note": "Its own record has doubts.", "ωB97M-V": -85.8, "PW6B95-D3(BJ)": -80.8, "PBE0-D3(BJ)": -86.3, "r²SCAN-D4": -89.6}, {"member": "a non-bridging oxygen, which is an Si–O radical (silica, as Si(O)(OSiH3)3): Si(OCH3)3(CH2CH2CH3) + Si(O)(OSiH3)3 → Si(OCH3)3(CH2CHCH3) + Si(OH)(OSiH3)3", "note": "Its own record has doubts.", "ωB97M-V": -108.5, "PW6B95-D3(BJ)": -106.6, "PBE0-D3(BJ)": -111.4, "r²SCAN-D4": -114.9}, {"member": "a non-bridging oxygen, which is an Si–O radical (silica, as Si(O)(OSiH3)3): Si(OCH3)3(CH2CH2CH3) + Si(O)(OSiH3)3 → Si(OCH3)3(CHCH2CH3) + Si(OH)(OSiH3)3", "note": "Its own record has doubts.", "ωB97M-V": -101.3, "PW6B95-D3(BJ)": -98.0, "PBE0-D3(BJ)": -102.8, "r²SCAN-D4": -105.5}], "agreement": {"margin": 4.0, "all methods": {"on_each_member's_sign": {"agree": 4, "disagree": 0}, "on_each_pair's_order": {"agree": 4, "disagree": 0, "too_close_to_tell": 2}}, "PW6B95-D3(BJ) against ωB97M-V": {"on_each_member's_sign": {"agree": 4, "disagree": 0}, "on_each_pair's_order": {"agree": 5, "disagree": 0, "too_close_to_tell": 1}, "mean_difference": 3.58, "mean_absolute_difference_as_percent_of_the_mean_size": 3.5, "mean_absolute_difference_in_changes_between_members_as_percent_of_their_mean_size": 13.5}, "PBE0-D3(BJ) against ωB97M-V": {"on_each_member's_sign": {"agree": 4, "disagree": 0}, "on_each_pair's_order": {"agree": 5, "disagree": 0, "too_close_to_tell": 1}, "mean_difference": -1.3, "mean_absolute_difference_as_percent_of_the_mean_size": 1.3, "mean_absolute_difference_in_changes_between_members_as_percent_of_their_mean_size": 11.8}, "r²SCAN-D4 against ωB97M-V": {"on_each_member's_sign": {"agree": 4, "disagree": 0}, "on_each_pair's_order": {"agree": 4, "disagree": 0, "too_close_to_tell": 2}, "mean_difference": -4.0, "mean_absolute_difference_as_percent_of_the_mean_size": 4.0, "mean_absolute_difference_in_changes_between_members_as_percent_of_their_mean_size": 19.8}}}]}